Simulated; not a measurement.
{"title": "Si dissolved in NbB₂", "series": ["Guests in NbB₂, between the sites", "Guests in NbB₂, on the B site", "Guests in NbB₂, on the Nb site", "Si in conducting borides, oxides and phosphides, between the sites", "Si in conducting borides, oxides and phosphides, on a metal's site", "Si in conducting borides, oxides and phosphides, on a non-metal's site"], "method": "Plane-wave PAW DFT in our DFT code, in a neutral periodic cell of the ideal crystal, of fixed size, at 0 K, with no zero-point energy or spin–orbit coupling. The learned potentials PET-MAD-S 1.6 and PET-OMat-S 1.0 proposed starting structures, and give none of the values. r²SCAN relaxed them with quicker settings: a 2×2×2 k-mesh, a smearing of 0.2 eV, coarser grids, larger cores for a host's late metals, and plane waves that fade out around 390 eV. r²SCAN's energies are single points at those structures, on a 6×6×5 mesh (interpolated from a coarser one) with that cutoff at 390 eV and a search for lower electronic and magnetic states, and are extrapolated from a smearing of 0.1 eV to none. PBEsol, RPBE and optB86b-vdW gave single points on the coarse mesh, with spin only where r²SCAN has moments and with those structures stretched to each one's own lattice, and take r²SCAN's correction for the mesh.", "definitions": "A solution energy is that of putting one guest atom in the crystal, and is positive where that costs energy. The guest comes from diamond-cubic Si. A removed host atom joins its own pure element (body-centred cubic Nb; α-rhombohedral B), so energies for different sites aren't for one equilibrium. A relaxation volume is by how much the defect would swell the crystal at a fixed shape (which the bulk modulus also assumes), from the cell's pressure. The strain energy is roughly what that swelling would take off the solution energy, and hasn't been taken off.", "known_errors": "These solution energies haven't been checked against measurements. In tests, a final mesh 1.6 times as dense moved 9 solution energies by 0.03 eV on average (0.9% of their size, and 0.06 eV at most). Cells of twice the size moved 15 solution energies by 0.05 eV on average (1.4% of their size, and 0.19 eV at most). VASP in our DFT code's place moved 9 solution energies by 0.01 eV on average (0.3% of their size, and 0.03 eV at most).", "host": {"name": "NbB₂", "structure": "AlB₂ type", "space_group": "P6/mmm (191)", "r²SCAN lattice constants, Å": [3.102, 3.102, 3.324], "r²SCAN bulk modulus, GPa": 297, "supercell": "192 sites, at least 12.41 Å from their images", "formation energy, eV per atom": {"r²SCAN": -0.75, "PBEsol": -0.79, "RPBE": -0.71, "optB86b-vdW": -0.74}, "r²SCAN mean Bader charges, e": {"Nb": 1.42, "B": -0.71}}, "sites": {"on the Nb site": {"solution energy, eV": {"against pure Nb": {"r²SCAN": 5.1, "PBEsol": 4.67, "RPBE": 4.59, "optB86b-vdW": 4.71}}, "agreement": "r²SCAN, PBEsol, RPBE and optB86b-vdW put it from 4.59 to 5.10 eV, a spread of 10% of r²SCAN's value.", "in r²SCAN": {"guest's nearest atoms' distances, Å": {"B": [2.22, 2.22, 2.22, 2.23, 2.42, 2.42, 2.43, 2.43, 2.64, 2.64, 2.64, 2.64], "Nb": [2.8]}, "guest's Bader charge, e": 1.0, "guest's Bader volume, Å³": 9.9, "guest's moment, μB": 0.0, "relaxation volume, Å³": 0.5, "those distances in the perfect crystal, Å": {"B": [2.44, 2.44, 2.44, 2.44, 2.44, 2.44, 2.44, 2.44, 2.44, 2.44, 2.44, 2.44], "Nb": [3.1, 3.1, 3.1, 3.1, 3.1, 3.1]}, "guest's distance from the site, Å": 0.34, "largest move of a host atom, Å": 0.05, "strain energy of the fixed cell, eV": 0.0, "atoms around the guest (x y z from it, Å)": "B -1.20 -0.89 -1.65; B -1.20 -0.89 1.65; B -1.20 0.89 -1.65; B -1.20 0.89 1.65; B 0.35 -1.76 -1.63; B 0.35 -1.76 1.63; B 0.35 1.76 -1.63; B 0.35 1.76 1.63; B 1.88 -0.88 -1.63; B 1.88 -0.88 1.64; B 1.88 0.88 -1.63; B 1.88 0.88 1.64; Nb -2.80 0.00 0.00; Nb -1.23 -2.70 0.00; Nb -1.23 2.71 0.00; Nb 1.91 -2.70 0.00; Nb 1.91 2.70 0.00; Nb 0.35 0.00 -3.37; Nb 0.35 0.00 3.37; Nb 3.46 0.00 0.00"}}, "on the B site": {"solution energy, eV": {"against pure B": {"r²SCAN": 3.16, "PBEsol": 3.08, "RPBE": 3.08, "optB86b-vdW": 3.13}}, "agreement": "r²SCAN, PBEsol, RPBE and optB86b-vdW put it from 3.08 to 3.16 eV, a spread of 3% of r²SCAN's value.", "in r²SCAN": {"guest's nearest atoms' distances, Å": {"B": [1.94, 1.94, 1.95], "Nb": [2.51, 2.51, 2.52, 2.52, 2.52, 2.52]}, "guest's Bader charge, e": 0.98, "guest's Bader volume, Å³": 8.2, "guest's moment, μB": 0.0, "relaxation volume, Å³": 8.7, "those distances in the perfect crystal, Å": {"B": [1.79, 1.79, 1.79]}, "guest's distance from the site, Å": 0.0, "largest move of a host atom, Å": 0.15, "strain energy of the fixed cell, eV": 0.04, "atoms around the guest (x y z from it, Å)": "B 1.68 0.97 0.00; B -1.68 0.97 0.00; B 0.00 -1.95 0.00; Nb -1.59 -0.92 -1.71; Nb -1.60 -0.92 1.71; Nb 0.00 1.84 1.71; Nb 1.59 -0.92 -1.71; Nb 0.00 1.84 -1.71; Nb 1.59 -0.92 1.71; B 3.14 0.00 0.00; B -3.14 0.00 0.00; B 1.57 -2.72 0.00; B -1.57 -2.72 0.00; B 1.57 2.72 0.00; B -1.57 2.72 0.00; B 0.00 0.00 3.34; B 0.00 0.00 -3.34"}}, "added, as an interstitial": {"solution energy, eV": {"r²SCAN": 7.69, "PBEsol": 7.69, "RPBE": 7.44, "optB86b-vdW": 7.55}, "agreement": "r²SCAN, PBEsol, RPBE and optB86b-vdW put it from 7.44 to 7.69 eV, a spread of 3% of r²SCAN's value.", "in r²SCAN": {"form": "The guest is on a site of B, 0.11 Å from its centre. Empty or shared site: B (1.7 Å from the guest). An atom of B (2.0 Å from the guest) lies off the sites, 1.56 Å from an atom of B. An atom of B (2.0 Å from the guest) lies off the sites, 1.56 Å from an atom of B.", "guest's nearest atoms' distances, Å": {"B": [1.95, 1.95, 1.96, 1.96]}, "guest's moment, μB": 0.0, "relaxation volume, Å³": 19.2, "atoms around the guest (x y z from it, Å)": "B 1.65 1.04 0.00; B -1.65 1.04 0.00; B 0.00 -1.79 0.78; B 0.00 -1.79 -0.78; Nb 0.00 1.95 -1.70; Nb 0.00 1.95 1.71; Nb -1.63 -0.76 -1.89; Nb 1.63 -0.76 -1.89; Nb 1.63 -0.76 1.89; Nb -1.63 -0.76 1.89; B 1.44 -2.53 0.00; B -1.44 -2.53 0.00; B -3.11 0.10 0.00; B 3.11 0.10 0.00; B 1.57 2.81 0.00; B -1.57 2.81 0.00; B 0.00 0.13 -3.38; B 0.00 0.13 3.38; B -3.04 -1.67 0.00; B 3.04 -1.67 0.00", "strain energy of the fixed cell, eV": 0.19}}}, "notes_on_the_results": {"doubts": ["In r²SCAN this ideal crystal would gain by forming vacancies at any chemical potentials, so a real one probably differs from it, and nothing is given for an equilibrium."]}, "run_times": ["r²SCAN relaxation of the perfect supercell, in our DFT code (192 atoms): 84 s on 16 vCPUs (AMD EPYC).", "r²SCAN single points at the full cutoff, on the fine mesh with a search for lower electronic states, and on the coarse mesh, in our DFT code, 3 runs (192 atoms): 621 to 1,374 s each on 16 vCPUs (AMD EPYC).", "single points in PBEsol, RPBE, optB86b-vdW, in our DFT code, 3 runs (192 atoms): 158 to 200 s each on 8 vCPUs (AMD EPYC).", "relaxations of a reference crystal or molecule in each functional, in our DFT code, 8 runs (1 to 36 atoms): 5 to 49 s each on 8 vCPUs (AMD EPYC).", "a search for single sites' forms with the learned potential PET-OMat-S 1.0, which only proposes structures, 2 runs (192 atoms): 74 to 106 s each on 4 vCPUs (Intel Xeon).", "r²SCAN relaxations of one site, in our DFT code, 2 runs (192 atoms): 359 to 441 s each on 8 vCPUs (Intel Xeon).", "a search for forms and paths with the learned potential PET-OMat-S 1.0, which only proposes structures (193 atoms): 4,019 s on 8 vCPUs (AMD EPYC).", "a stretch of the search for the lowest path, which is many r²SCAN relaxations and elastic bands, in our DFT code, 8 runs (193 atoms): 1,431 to 3,794 s each on 16 vCPUs (AMD EPYC, Intel Xeon).", "a search for forms and paths with the learned potential PET-MAD-S 1.6, which only proposes structures (193 atoms): 7,845 s on 8 vCPUs (AMD EPYC).", "a stretch of the search for the lowest path, which is many r²SCAN relaxations and elastic bands, in our DFT code (193 atoms): 654 s on one H100.", "r²SCAN single points at the full cutoff, on the fine mesh with a search for lower electronic states, and on the coarse mesh, in our DFT code, 5 runs (193 atoms): 30 to 43 s each on one H100.", "single points in PBEsol, RPBE, optB86b-vdW, in our DFT code (193 atoms): 36 s on one H100.", "single points in HSE06, in our DFT code (193 atoms): 60 s on one H100."]}